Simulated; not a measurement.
{"property": "nucleation of a metal on a surface: a small cluster, flat against heaped", "metal": "Ti", "atoms": 6, "substrate": "Pt(111)", "series": ["Ti clusters on Pt(111), by the number of atoms", "Clusters of 6 atoms on Pt(111), by the metal", "Clusters of 6 Ti atoms, by the substrate"], "slab": "The slab was cut from the bulk crystal, and its lowest 32 atoms are held. Its cell has 64 atoms.", "method": "Plane-wave PAW DFT, with a dipole correction, a 3×3 k-mesh and 0.15 eV of Gaussian smearing, from which the energies are extrapolated to none. r²SCAN+rVV10 (cutoff 570 eV) chose the structures. RPBE (420 eV) and PBEsol (420 eV) relaxed those again wherever they give a value, with no wider search. Each of these has its own lattice constant. In the DFT code each final energy had a search for lower electronic states with collinear spins, which doesn't try every magnetic order. There is no spin–orbit, zero-point or thermal term, and no vibrations were calculated. The free atom is in each method's lowest state, which needn't be the real atom's.", "search": "The learned potentials PET-MAD-S v1.6.0 and PET-OMat-S v1.0.0 (with D3) relaxed 240 random, grown and altered starts, and any that split or came within 4.3 Å of its periodic image was dropped. r²SCAN+rVV10 at 450 eV on a 2×2 k-mesh shifted off Γ began to relax 13 of their low structures, and went on with 6, of which 3 had the full settings. A potential also chose some of the relaxations' steps, but every structure here ends on DFT's own forces (at most 0.06 eV/Å, or 0.08 in the other relaxed methods).", "definitions": "A cluster is heaped if an atom sits on top of others, or stands over 1.2 Å above one and clearly further from the slab, so an upright one counts. Any other is called flat, and can be tilted, puckered or even three-dimensional. Either may be a saddle. One under which a bond of the slab has parted counts apart, as reacted. Reactions, alloying and defects weren't searched for. But for their difference, the energies are of the lower of flat and heaped, and a positive binding is a gain.", "known_errors": "This method missed our own marks against measurements. In r²SCAN+rVV10, dimers' binding on metals had a median error of 47% (0.09 eV; always guessing the measured median gives 34%), too strong in 6 of 14, with the right sign in 10 of 11 changes over 0.1 eV. Lone atoms' binding, nearly all on metals, had a median error of 26% (0.53 eV; always guessing the measured median gives 15%), too strong in 21 of 26, with the right sign in 48 of 62 changes over 0.1 eV. Whether the flat cluster of six is the lower gave the observed wetting in 50 of 59 pairs, and wrongly said 'wets' in 9 and 'does not wet' in 0, while guessing that metals alone are wetted gets 50. No nitride, silica or passivated face was among these. A search of twice the effort from another seed, on 25 random pairs of this sort, ended over 0.1 eV lower for 8 of 129 structures and as much higher for 1 (by at most 1.2 eV, or 11% of that one's binding against free atoms). It found 6 forms that the first hadn't, and missed 3. With a denser mesh (and a metal one layer thicker) or a wider sheet, the binding per atom of 12 clusters of four against free atoms moved by at most 0.09 eV (2%). Heaped less flat moved by at most 0.11 eV (10% of its mean size), but for one case whose new search missed the lowest heap, by 2.0 eV.", "doubts": ["Some of these results are doubtful; see the notes after them."], "energies_eV": {"heaped less flat, for the whole cluster (positive if flat is lower)": {"r²SCAN+rVV10": 2.39}, "binding per atom, against lone adatoms": {"r²SCAN+rVV10": -0.81}, "binding of the last atom, against a lone adatom": {"r²SCAN+rVV10": -0.53}, "energy per atom over the bulk metal": {"r²SCAN+rVV10": -0.97}, "binding per atom, against free atoms": {"r²SCAN+rVV10": 5.84}, "binding against two clusters, of 3 and 3 atoms": {"r²SCAN+rVV10": -1.01}}, "changes_of_form": ["In RPBE the flat cluster fell apart.", "In PBEsol the flat cluster fell apart.", "Of the heaped structures that r²SCAN+rVV10 followed, 3 came too near its periodic image and 2 fell apart. So the one that is given may be barely stable, or a saddle."], "reacted_over_the_lowest_intact_in_r²SCAN+rVV10_eV": -7.15, "structures_in_r²SCAN+rVV10": {"surface_cell_ang": [[11.1, 0.0], [5.55, 9.62]], "flat": {"shape": "planar", "raised_atoms": 0, "distances_between_neighbours_ang": [3.08, 3.1, 3.1, 3.33, 3.36, 3.37], "each_atom's_nearest_in_the_slab_ang": ["Pt 2.40, Pt 2.49, Pt 2.58", "Pt 2.40, Pt 2.47, Pt 2.58", "Pt 2.40, Pt 2.48, Pt 2.57", "Pt 2.32, Pt 2.33, Pt 2.40", "Pt 2.32, Pt 2.33, Pt 2.42", "Pt 2.32, Pt 2.33, Pt 2.43"], "heights_over_the_clean_slab's_highest_atom_but_H_ang": [2.02, 2.02, 2.02, 1.72, 1.7, 1.71], "largest_move_of_a_slab_atom_but_H_ang": 0.36, "bader_charge_e": 6.82, "atoms'_Hirshfeld_moments_muB": [1.5, 1.4, 1.4, 0.5, 0.5, 0.5], "moment_of_the_cell_muB": 1.8, "work_function_eV": 3.21, "binding_within_the_cluster_lifted_off_and_frozen_eV": 5.95, "binding_of_that_frozen_cluster_to_the_slab_eV": 29.1, "distance_to_its_periodic_image_ang": 4.5, "atoms_from_its_middle_ang": ["Ti -1.55 0.89 0.16", "Ti 1.53 0.89 0.16", "Ti 0.00 -1.80 0.15", "Ti -4.36 -0.86 -0.14", "Ti 2.95 -3.37 -0.17", "Ti 1.43 4.25 -0.16"], "nearest_slab_atoms_ang": ["Pt 2.94 4.79 -1.83", "Pt 2.67 -4.99 -1.81", "Pt -5.66 0.13 -1.80", "Pt -0.25 4.86 -1.65", "Pt 4.32 -2.26 -1.69", "Pt -4.13 -2.66 -1.60", "Pt -1.40 2.40 -1.69", "Pt -1.42 -2.42 -1.68", "Pt 2.77 -0.03 -1.69", "Pt -2.80 -0.05 -1.78", "Pt 1.41 -2.43 -1.78", "Pt 1.36 2.44 -1.77", "Pt -0.01 -0.02 -1.70"]}, "heaped": {"shape": "three-dimensional", "raised_atoms": 1, "distances_between_neighbours_ang": [2.45, 2.58, 2.84, 2.91, 2.92, 2.93, 3.03, 3.05, 3.15, 3.18, 3.19], "each_atom's_nearest_in_the_slab_ang": ["Pt 2.50, Pt 2.53, Pt 2.56", "Pt 3.99", "Pt 2.42, Pt 2.45, Pt 2.51", "Pt 2.31, Pt 2.41, Pt 2.42", "Pt 2.39, Pt 2.53, Pt 2.54", "Pt 2.40, Pt 2.46, Pt 2.64"], "heights_over_the_clean_slab's_highest_atom_but_H_ang": [2.0, 3.96, 1.96, 1.8, 1.98, 1.91], "largest_move_of_a_slab_atom_but_H_ang": 0.19, "bader_charge_e": 5.04, "atoms'_Hirshfeld_moments_muB": [0.6, 1.8, 0.5, 0.1, -0.4, 0.3], "moment_of_the_cell_muB": 4.0, "work_function_eV": 3.34, "binding_within_the_cluster_lifted_off_and_frozen_eV": 10.58, "binding_of_that_frozen_cluster_to_the_slab_eV": 22.09, "distance_to_its_periodic_image_ang": 5.3, "atoms_from_its_middle_ang": ["Ti 0.12 1.06 -0.27", "Ti -0.60 -0.24 1.69", "Ti -2.72 1.06 -0.31", "Ti 3.14 1.20 -0.47", "Ti 1.49 -1.51 -0.29", "Ti -1.43 -1.57 -0.36"], "nearest_slab_atoms_ang": ["Pt 4.44 1.97 -2.22", "Pt 1.58 -3.03 -2.13", "Pt -1.21 -3.06 -2.22", "Pt 3.01 -0.57 -2.09", "Pt -4.03 1.96 -2.13", "Pt 1.58 1.96 -2.16", "Pt -2.70 -0.52 -2.18", "Pt -1.26 1.97 -2.14", "Pt 0.15 -0.56 -2.21"]}, "reacted": {"shape": "three-dimensional", "distances_between_neighbours_ang": [3.03, 3.06, 3.07, 3.12, 3.14, 3.21, 3.24], "each_atom's_nearest_in_the_slab_ang": ["Pt 2.44, Pt 2.44, Pt 2.48, Pt 2.63, Pt 2.69", "Pt 2.37, Pt 2.38, Pt 2.46", "Pt 2.33, Pt 2.46, Pt 2.53, Pt 2.57", "Pt 2.50, Pt 2.54, Pt 2.56, Pt 2.57, Pt 2.66, Pt 2.67", "Pt 2.53, Pt 2.55, Pt 2.55, Pt 2.56, Pt 2.62, Pt 2.68", "Pt 2.53, Pt 2.58, Pt 2.60, Pt 2.64, Pt 2.66, Pt 2.72"], "heights_over_the_clean_slab's_highest_atom_but_H_ang": [2.13, 2.46, 1.91, -0.19, -0.11, -0.04], "slab_bonds_parted": {"Pt–Pt": 21}, "largest_move_of_a_slab_atom_but_H_ang": 3.1, "bader_charge_e": 9.56, "atoms'_Hirshfeld_moments_muB": [0.0, 0.0, 0.0, 0.0, 0.0, 0.0], "moment_of_the_cell_muB": 0.0, "work_function_eV": 4.06, "distance_to_its_periodic_image_ang": 5.8, "atoms_from_its_middle_ang": ["Ti -1.79 0.86 1.10", "Ti 0.10 -1.75 1.43", "Ti 0.01 3.43 0.88", "Ti 0.04 0.06 -1.21", "Ti -1.43 -2.63 -1.14", "Ti 3.07 0.04 -1.07"], "nearest_slab_atoms_ang": ["Pt 0.06 4.91 -0.92", "Pt -2.25 -1.72 1.11", "Pt 1.28 -2.22 -0.57", "Pt -2.67 -0.01 -1.00", "Pt -2.43 3.22 1.17", "Pt 0.68 0.62 1.13", "Pt -2.70 -4.82 -0.99", "Pt 5.60 0.02 -1.01", "Pt -1.24 2.38 -1.05", "Pt 1.48 -0.77 -3.13", "Pt -2.70 -3.20 -3.27", "Pt 0.09 1.59 -3.26", "Pt 0.06 -4.71 -0.95", "Pt -1.28 -0.84 -3.22", "Pt 1.55 2.28 -0.82", "Pt 4.10 -2.33 -1.00", "Pt 4.20 -0.78 -3.27", "Pt 0.08 -3.16 -3.20", "Pt 4.26 2.39 -0.99", "Pt 2.83 1.60 -3.21", "Pt -4.10 -2.38 -0.96"]}}, "lone_adatom": {"binding_against_the_free_atom_eV": {"r²SCAN+rVV10": 6.65, "RPBE": 6.32, "PBEsol": 7.36}, "in_r²SCAN+rVV10": {"each_atom's_nearest_in_the_slab_ang": ["Pt 2.33, Pt 2.33, Pt 2.33"], "heights_over_the_clean_slab's_highest_atom_but_H_ang": [1.64], "largest_move_of_a_slab_atom_but_H_ang": 0.16, "bader_charge_e": 1.46, "atoms'_Hirshfeld_moments_muB": [0.0], "moment_of_the_cell_muB": 0.0, "work_function_eV": 4.6}}, "free_atom's_unpaired_electrons": {"r²SCAN+rVV10": 4.0, "RPBE": 3.7, "PBEsol": 4.0}, "bulk_metal_cohesive_energy_eV": {"r²SCAN+rVV10": 4.88, "RPBE": 4.81, "PBEsol": 5.82}, "clean_slab_in_r²SCAN+rVV10": {"work_function_eV": 5.83}, "other_runs": "Those of the lone adatom, the clean slab and the other references are in this pair's record of two atoms, and each smaller cluster's in its own.", "notes_on_the_results": {"doubts": ["With 4 Ti, a flat structure that was about 2.4 eV lower on the rough settings didn't keep that form as it was relaxed further. So the heaped one that is left lies high, and the energies that would rest on it are left out.", "With 4, 5 and 6 Ti a learned potential gave a lower structure that came too near its periodic image, such as an endless chain, so a larger cell may hold a lower and longer shape.", "With 3 and 6 Ti a reacted structure lies lower in r²SCAN+rVV10, so the intact ones that the energies use are only metastable.", "The program questioned the state or energy of the lone adatom in r²SCAN+rVV10 (unconfirmed_nonmagnetic_state), the flat cluster of 5 in r²SCAN+rVV10 (unconfirmed_state) and the clean slab in r²SCAN+rVV10 (unconfirmed_nonmagnetic_state)."]}, "run_times": ["search for a cluster's structures on the learned potential PET-MAD-S v1.6.0 (70 atoms): 1,505 s on 8 vCPUs (AMD EPYC).", "search for a cluster's structures on the learned potential PET-OMat-S v1.0.0 (70 atoms): 715 s on 8 vCPUs (AMD EPYC).", "r²SCAN+rVV10 points of a first look at a cluster (first steps chosen on PET-MAD-S v1.6.0, corrected to them), in the DFT code, 7 runs (70 atoms): 571 to 1,341 s each on 8 vCPUs (AMD EPYC, AMD EPYC 9755, Intel Xeon).", "r²SCAN+rVV10 points of a first look at a cluster (first steps chosen on PET-OMat-S v1.0.0, corrected to them), in the DFT code, 6 runs (70 atoms): 256 to 1,634 s each on 8 vCPUs (AMD EPYC, AMD EPYC 9755, Intel Xeon).", "r²SCAN+rVV10 points that relax a cluster (first steps chosen on PET-OMat-S v1.0.0, corrected to them), in the DFT code, 3 runs (70 atoms): 672 to 5,333 s each on 8 vCPUs (AMD EPYC, Intel Xeon).", "r²SCAN+rVV10 points that relax a cluster (first steps chosen on PET-MAD-S v1.6.0, corrected to them), in the DFT code (70 atoms): 4,459 s on 8 vCPUs (Intel Xeon).", "r²SCAN+rVV10 points that relax a cluster, with the search for lower states (first steps chosen on PET-OMat-S v1.0.0, corrected to them), in the DFT code, 2 runs (70 atoms): 2,435 to 4,879 s each on 16 vCPUs (Intel Xeon 6975P-C).", "r²SCAN+rVV10 points that relax a cluster, with the search for lower states (first steps chosen on PET-MAD-S v1.6.0, corrected to them), in the DFT code (70 atoms): 5,327 s on 16 vCPUs (AMD EPYC 9755).", "RPBE points that relax a cluster, with the search for lower states (first steps chosen on PET-OMat-S v1.0.0, corrected to them), in the DFT code, 2 runs (70 atoms): 680 to 1,384 s each on 16 vCPUs (AMD EPYC, Intel Xeon).", "PBEsol points that relax a cluster, with the search for lower states (first steps chosen on PET-OMat-S v1.0.0, corrected to them), in the DFT code, 2 runs (70 atoms): 436 to 1,226 s each on 16 vCPUs (AMD EPYC).", "r²SCAN+rVV10 single points of a cluster lifted off its slab, with the search for lower states, in the DFT code, 2 runs (6 atoms): 4,712 to 5,720 s each on 8 vCPUs (Intel Xeon)."]}